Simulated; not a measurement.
{"material": "Fd-3m MgAl₂O₄(100) on Fm-3m AgCl(100)", "family": "junctions of semiconductors and insulators", "design": {"substrate": "AgCl", "film": "MgAl2O4", "fit": 1}, "method": "One abrupt interface between two stoichiometric slabs in vacuum, at 0 K, with the film strained to the substrate. Indices are on the axes of each space group's standard setting. Each crystal was relaxed beforehand in r²SCAN+rVV10 in VASP. The learned potential PET-MAD ranked its faces and endings, and with D3 chose the arrangement, and but for magnetic metals and some other magnets set the film's thinning and inner displacements and each slab's far face, which DFT holds as they are. r²SCAN+rVV10 in our DFT code (PAW, 480 eV, dipole correction) relaxed up to 6 Å on each side of the interface, and the same atoms of each slab alone, for up to three pairs of endings. The values are those of the pair with the highest work of separation less the cost of its two cuts, which is the potential's less what the bare slabs gain in DFT. That pair's bare film is then compared, by its shape, with a table, made once beforehand, of the substrates that this library's calculations relaxed for the same cut of its face. Here the most like of them lies clearly above the lowest in a cell that tiles this one, of those with no more paired anions. So the film is also started from that lowest slab, strained to fit, and relaxed and run in the same way as the search's. It ends 0.77 J/m² lower, so the work of separation, the film's bare levels and the dipole are that film's. The field that carries the film's band edges to the interface in the joined cell is still fitted with the search's own film. Band edges are those of the unstrained bulk crystals in HSE06, plus any spin–orbit shift, lined up by the atoms' potentials in each slab's middle, and followed to the interface along any field there. The spin–orbit shifts of AgCl are from r²SCAN in VASP.", "check_against_measurements": {"summary": "The valence offsets were compared with published measurements on 103 pairs, whatever face was measured, and the conduction offsets on 40, many of them derived from measured gaps. They were 0.91 and 0.93 eV off (root mean square). Half of the valence offsets were within 0.38 eV, but 19 missed by over 1 eV, and the worst by 3.9 eV. Sorted afterwards, those with a face that is said to be made neutral by a partly filled plane, or with a warning of a field, did no better than predicting no change, and those with a gap of over 6 eV were about 1.2 eV off. The work and the dipole are unchecked. About a fifth of the library was added after this comparison: most of its magnets, ordered alloys and semimetals, every crystal of over 24 atoms, and those with Pr, Nd or a noble gas.", "properties": {"valence offset": {"bar": "missed, with a mean error in a change of 0.92 eV, against a bar of 0.35 and 1.76 for predicting no change", "least_change_taken_as_resolved": "0.95 eV"}, "conduction offset": {"bar": "missed, with a mean error in a change of 0.70 eV, against a bar of 0.35 and 1.42 for predicting no change", "least_change_taken_as_resolved": "0.95 eV"}}}, "known_limit": "Our DFT code often warns that a k-mesh, which is shifted off Γ, lacks the crystal's symmetry. For 107 bulk crystals with that warning, the HSE06 gaps were within 0.1 eV of VASP's. Its effect on the slabs is untested.", "warnings": ["Nothing tests how far the two crystals would react in time, or whether this interface could be grown. Other faces, endings or oxygen contents can give very different values."], "caution": "Some of these results are doubtful; see the notes after them.", "substrate": {"formula": "AgCl", "space_group": "Fm-3m", "lattice_lengths_A": [5.502, 5.502, 5.502], "face": "(100)", "cells_in_the_ending": 1, "outer_planes_before_relaxing": "AgCl, AgCl at 2.8 Å", "on_the_relaxed_bare_face": "each element's outermost atom lies at a depth of 0.0 Å for Cl and 0.4 Å for Ag", "hse06_gap_eV": 2.36, "r2scan_rvv10_gap_without_spin_orbit_coupling_eV": 1.42, "spin_orbit_coupling_included": true, "bare_ionisation_energy_eV": 6.34, "bare_electron_affinity_eV": 3.98}, "film": {"formula": "MgAl2O4", "space_group": "Fd-3m", "lattice_lengths_A": [8.062, 8.062, 8.062], "face": "(100)", "cells_in_the_ending": 1, "outer_planes_before_relaxing": "AlO₂, Mg at 1.1 Å, Al₂O₄ at 2.1 Å (the cut goes through a plane of Al₂O₄, and leaves it partly filled, with AlO₂)", "on_the_relaxed_bare_face": "each element's outermost atom lies at a depth of 0.0 Å for O, 1.0 Å for Al and 1.2 Å for Mg", "note": "The lattice lengths are the unstrained crystal's, and the bare levels the strained film's.", "hse06_gap_eV": 7.27, "r2scan_rvv10_gap_without_spin_orbit_coupling_eV": 6.22, "spin_orbit_coupling_included": false, "bare_ionisation_energy_eV": 9.17, "bare_electron_affinity_eV": 1.9}, "fit": "1 cell of MgAl₂O₄(100) on 2 of AgCl(100), with [01-1] along [001], in 30.3 Å² and 95 atoms; the film is strained by −3.5% and −3.5% in the plane and +3.8% along its normal", "values": {"valence_offset_eV": null, "conduction_offset_eV": null, "work_of_separation_J_per_m2": null, "shortest_distance_across_A": null, "interface_dipole_eV": null, "alignment": null}, "standard_errors": {}, "definitions": {"valence_offset_eV": "The film's valence edge less the substrate's.", "conduction_offset_eV": "The film's conduction edge less the substrate's.", "work_of_separation_J_per_m2": "The energy to part the interface into two relaxed slabs, with the film still strained.", "shortest_distance_across_A": "The shortest distance between an atom of the substrate and one of the film.", "interface_dipole_eV": "How far joining raises the film's levels against the substrate's, from where a common vacuum level puts them."}, "search": ["AgCl ends, before relaxing and in one cell of its face, in AgCl, AgCl at 2.8 Å", "MgAl₂O₄ ends, before relaxing and in one cell of its face, in AlO₂, Mg at 1.1 Å, Al₂O₄ at 2.1 Å (the cut goes through a plane of Al₂O₄, and leaves it partly filled, with AlO₂)"], "other_endings": [], "bonding": null, "structure": {"cell_A": [[3.891, 3.891, 0.0], [-3.891, 3.891, 0.0], [0.0, 0.0, 53.76]], "symbols": "Ag Cl Ag Cl Ag Cl Ag Cl Ag Cl Ag Cl Ag Cl Ag Cl Ag Cl Ag Cl Ag Cl Ag Cl Ag Cl Ag Cl Ag Cl Ag Cl O Al O Mg O O Al Al O O Mg O O Al Al O O Mg O O Al Al O O Mg O O Al Al O O Mg O O Al Al O O Mg O O Al Al O O Mg O O Al Al O O Mg O O Al Al O O Mg O Al O", "substrate_atoms": 32, "positions_from_the_learned_potential_A": [[1.95, 1.97, 6.78], [0.01, 0.03, 6.57], [-3.87, 3.91, 9.35], [1.97, 1.97, 9.48], [1.95, 1.95, 12.2], [0.0, 0.0, 12.2], [0.0, 0.0, 14.95], [1.95, 1.95, 14.95], [1.95, 1.95, 17.7], [0.0, 0.0, 17.7], [0.0, 0.0, 20.45], [1.95, 1.95, 20.45], [-2.15, 5.55, 23.02], [-0.15, 7.53, 23.26], [3.42, 3.49, 26.26], [1.62, 1.83, 25.59], [-1.94, 1.97, 6.78], [0.01, 3.92, 6.57], [0.02, 3.91, 9.35], [-1.92, 1.97, 9.48], [-1.95, 1.95, 12.2], [0.0, 3.89, 12.2], [0.0, 3.89, 14.95], [-1.95, 1.95, 14.95], [-1.95, 1.95, 17.7], [0.0, 3.89, 17.7], [0.0, 3.89, 20.45], [-1.95, 1.95, 20.45], [1.96, 5.71, 23.32], [-0.04, 3.8, 23.21], [0.69, 4.46, 25.63], [-1.3, 2.42, 26.94], [0.41, 6.95, 47.19], [0.01, 0.61, 46.53], [-0.6, 2.19, 46.58], [1.32, 5.9, 45.94], [2.01, 2.65, 44.89], [0.4, 0.81, 44.78], [0.17, 2.77, 44.85], [-1.67, 4.79, 44.48], [-1.65, 2.91, 44.43], [0.16, 4.66, 44.75], [3.12, 3.64, 43.65], [-1.52, 4.7, 42.67], [0.22, 2.89, 42.76], [0.33, 4.71, 42.55], [-1.64, 2.78, 42.57], [2.18, 4.79, 42.43], [0.38, 6.58, 42.41], [1.24, 1.84, 41.52], [-1.72, 2.69, 40.64], [0.39, 4.79, 40.63], [0.31, 6.66, 40.48], [2.25, 4.72, 40.48], [2.33, 2.85, 40.33], [0.23, 0.75, 40.33], [-0.66, 3.74, 39.43], [2.33, 4.64, 38.54], [0.23, 6.74, 38.54], [0.31, 0.83, 38.39], [2.25, 2.77, 38.39], [-1.71, 4.8, 38.24], [0.39, 2.69, 38.23], [1.28, 5.69, 37.34], [2.17, 2.69, 36.45], [0.39, 0.9, 36.45], [0.31, 2.77, 36.3], [-1.64, 4.72, 36.3], [-1.56, 2.85, 36.14], [0.23, 4.64, 36.14], [3.23, 3.74, 35.25], [-1.56, 4.64, 34.36], [0.23, 2.85, 34.36], [0.31, 4.72, 34.21], [-1.64, 2.77, 34.21], [2.18, 4.8, 34.05], [0.39, 6.58, 34.05], [1.24, 1.76, 33.16], [-1.71, 2.7, 32.26], [0.38, 4.79, 32.28], [0.31, 6.66, 32.12], [2.25, 4.73, 32.11], [2.31, 2.85, 32.04], [0.2, 0.73, 31.94], [-0.61, 3.7, 31.02], [2.27, 4.58, 30.07], [0.17, 6.66, 30.25], [0.25, 0.77, 29.87], [2.18, 2.71, 30.22], [-1.66, 4.78, 29.79], [0.44, 2.58, 29.88], [1.12, 5.68, 28.86], [-3.36, 4.19, 28.11], [-1.66, 4.46, 27.94], [-0.13, 5.11, 27.56]], "relaxed_positions_A": [[1.95, 1.97, 6.78], [0.01, 0.03, 6.57], [-3.87, 3.91, 9.35], [1.97, 1.97, 9.48], [1.95, 1.95, 12.2], [0.0, 0.0, 12.2], [0.0, 0.0, 14.95], [1.95, 1.95, 14.95], [1.95, 1.95, 17.7], [0.0, 0.0, 17.7], [0.0, 0.0, 20.45], [1.95, 1.95, 20.45], [-2.1, 5.66, 23.03], [-0.11, 7.6, 23.23], [3.25, 3.48, 26.45], [1.57, 1.92, 25.57], [-1.94, 1.97, 6.78], [0.01, 3.92, 6.57], [0.02, 3.91, 9.35], [-1.92, 1.97, 9.48], [-1.95, 1.95, 12.2], [0.0, 3.89, 12.2], [0.0, 3.89, 14.95], [-1.95, 1.95, 14.95], [-1.95, 1.95, 17.7], [0.0, 3.89, 17.7], [0.0, 3.89, 20.45], [-1.95, 1.95, 20.45], [1.96, 5.76, 23.33], [-0.06, 3.86, 23.18], [0.61, 4.51, 25.6], [-1.37, 2.44, 26.95], [0.43, 6.93, 47.22], [0.03, 0.59, 46.56], [-0.58, 2.17, 46.61], [1.35, 5.87, 45.97], [2.03, 2.63, 44.93], [0.43, 0.78, 44.81], [0.19, 2.75, 44.89], [-1.65, 4.77, 44.51], [-1.63, 2.88, 44.46], [0.18, 4.64, 44.78], [3.14, 3.61, 43.68], [-1.5, 4.67, 42.7], [0.24, 2.87, 42.79], [0.36, 4.69, 42.58], [-1.62, 2.75, 42.6], [2.2, 4.77, 42.46], [0.4, 6.56, 42.44], [1.26, 1.81, 41.55], [-1.69, 2.67, 40.67], [0.41, 4.77, 40.67], [0.33, 6.64, 40.51], [2.28, 4.69, 40.51], [2.36, 2.83, 40.36], [0.25, 0.73, 40.36], [-0.64, 3.72, 39.46], [2.35, 4.61, 38.57], [0.26, 6.72, 38.58], [0.33, 0.8, 38.42], [2.28, 2.75, 38.42], [-1.69, 4.78, 38.27], [0.41, 2.67, 38.27], [1.3, 5.67, 37.38], [2.2, 2.67, 36.48], [0.41, 0.88, 36.48], [0.33, 2.75, 36.33], [-1.61, 4.69, 36.33], [-1.53, 2.83, 36.18], [0.25, 4.62, 36.17], [3.25, 3.72, 35.28], [-1.54, 4.61, 34.39], [0.26, 2.83, 34.39], [0.33, 4.69, 34.24], [-1.61, 2.75, 34.24], [2.2, 4.78, 34.08], [0.41, 6.56, 34.08], [1.26, 1.74, 33.2], [-1.69, 2.67, 32.28], [0.41, 4.76, 32.3], [0.34, 6.64, 32.14], [2.27, 4.7, 32.15], [2.34, 2.82, 32.06], [0.23, 0.71, 31.95], [-0.6, 3.67, 31.05], [2.29, 4.56, 30.11], [0.2, 6.65, 30.24], [0.27, 0.76, 29.9], [2.21, 2.69, 30.24], [-1.65, 4.75, 29.82], [0.47, 2.58, 29.91], [1.11, 5.58, 28.89], [-3.39, 4.29, 28.12], [-1.68, 4.45, 27.98], [-0.17, 5.13, 27.57]], "largest_force_eV_per_A": 0.065}, "notes_on_the_results": {"warnings": ["MgAl₂O₄'s bare levels, and so the dipole, are those of its partly filled plane, and may be far from a real surface's. So may the line-up, where the crystals hardly bond.", "The joined cell has rearranged, moving an atom of Cl in AgCl by 1.3 Å, and another search could end elsewhere.", "Alone, the slab of MgAl₂O₄ has rearranged, moving an atom of O by 2.7 Å. Its bare levels are that slab's, and the work is measured against it.", "The joined cell is the search's own, and wasn't started again from the lower bare film, so it may not be the lowest. A lower one would have a higher work, and could have another line-up and dipole.", "The comparison with measurements had each search's own bare slabs and joined cell, so it doesn't test a work that is found this way."], "why_null": "Values of valence_offset_eV, conduction_offset_eV, work_of_separation_J_per_m2, shortest_distance_across_A, interface_dipole_eV, alignment and bonding that aren't known to be sound are left out."}, "run_times": ["structure search with the learned potential PET-MAD and D3 (95 atoms): 230 s on 16 vCPUs (AMD EPYC).", "r²SCAN+rVV10 potentials and edges of a bulk crystal in our DFT code, 2 runs (2 to 14 atoms): 4 to 7 s each on 16 vCPUs (AMD EPYC, Intel Xeon).", "HSE06 band edges of a bulk crystal in our DFT code, 2 runs (2 to 14 atoms): 9 to 11 s each on 16 vCPUs (Intel Xeon).", "r²SCAN+rVV10 relaxation of a slab in our DFT code, 3 runs (32 to 95 atoms): 55 to 565 s each on 16 vCPUs (Intel Xeon).", "r²SCAN+rVV10 single point of a slab in our DFT code, 3 runs (32 to 95 atoms): 24 to 111 s each on 16 vCPUs (Intel Xeon).", "r²SCAN+rVV10 relaxation of the film that starts from the table's slab in our DFT code (63 atoms): 313 s on 16 vCPUs (Intel Xeon).", "r²SCAN+rVV10 single point of the film that starts from the table's slab in our DFT code (63 atoms): 44 s on 16 vCPUs (Intel Xeon).", "HSE06 band edges of AgCl, at listed points and over the zone, in our DFT code (2 atoms): 8 s on 16 vCPUs (AMD EPYC).", "HSE06 band edges of MgAl₂O₄, at listed points and over the zone, in our DFT code (14 atoms): 17 s on 16 vCPUs (AMD EPYC)."]}